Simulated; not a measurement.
{"formula": "Y7Co2Se2", "space_group": "Imm2", "property": "magnetic ground state among collinear orders", "method": {"name": "r²SCAN", "program": "dft", "known_error": "On metals of V to Ni other than oxides and halides in our tests, it told rightly whether a magnet has a net moment or is an antiferromagnet in 82 of 96, made strong magnets' net moments 14% too large on average, and gave moments to 13 of 22 that have no magnetic order. Its competing phases and elements may have used any of our builds. Put on one zero, their energies agreed within 0.13 meV per atom in nine of ten, but about one magnetic run in fifty ended in another state."}, "notes": ["The moments are spins alone, and a site's is that within a sphere whose radius is about 0.4 of its atom's shortest bond.", "A label such as Y2 counts that element's sites, in the structure's order.", "Plain r²SCAN's moments in the antiferromagnetic metals that we tested were about right where the measured ones are large, but 1 to 2 μB too high where those are about 2 μB or less. Plain r²SCAN also gives moments, small or large, to many metals that have no magnetic order."], "caution": "Some of these results are doubtful; see the notes after them.", "structure": {"cell": {"a": 3.786, "b": 15.473, "c": 9.356}, "sites": [["Y", "2a", 0, 0, 0], ["Y", "4d", 0, 0.1226, 0.4017], ["Y", "4d", 0, 0.3126, 0.609], ["Y", "4d", 0, 0.3641, 0.2515], ["Co", "4d", 0, 0.2415, 0.9007], ["Se", "2a", 0, 0, 0.6514], ["Se", "2b", 0, 0.5, 0.7481]], "relaxed_in": "r²SCAN", "starting_structure": "a guess, made by putting other elements into a known structure and scaling its cell"}, "values": {"magnetic_order": "antiferromagnetic", "kind_of_order_is_decided_in_this_method": true, "net_moment_μB_per_formula_unit": 0.0, "site_moments_μB": {"Y2": [0.21, -0.21], "Y3": [0.06, -0.06], "Y4": [0.07, -0.07], "Co": [1.34, -1.34]}, "list_of_orders": [{"order": "the ground state's order (spins opposed in none of the Co–Co pairs at 3.78 Å, all at 5.09 Å and all at 7.41 Å)", "energy_meV_per_magnetic_atom": -36}, {"order": "spins opposed in none of the Co–Co pairs at 3.78 Å, all at 5.09 Å and none at 7.41 Å", "energy_meV_per_magnetic_atom": -34}, {"order": "spins opposed in none of the Co–Co pairs at 3.78 Å, none at 5.09 Å and all at 7.41 Å", "energy_meV_per_magnetic_atom": -30}, {"order": "spins opposed in none of the Co–Co pairs at 3.78 Å, half at 5.09 Å and none at 7.41 Å", "energy_meV_per_magnetic_atom": -9.8}, {"order": "parallel spins on Co", "energy_meV_per_magnetic_atom": 0}, {"order": "spins opposed in all of the Co–Co pairs at 3.78 Å, half at 5.09 Å and all at 7.41 Å (1.0 μB on Co)", "energy_meV_per_magnetic_atom": 52}]}, "ground_state": {"method": "r²SCAN", "program": "dft", "energy_above_hull_meV_per_atom": 32}, "notes_on_the_results": {"notes": ["By their coarse meshes of k-points, the list's energies can be several meV off.", "Spins are parallel out to 3.79 Å, and opposed in all of the Co–Co pairs at 5.05 Å. The spins form alternating (011) layers, 3.9 to 4.1 Å apart.", "This is the lowest state found from nine collinear starts. The list's distances and energies, per Co, are from rougher runs with fewer k-points, on the structure relaxed from parallel spins. With the two compared states relaxed and with the full k-points, this state lies 36 meV per Co below the state whose large Co spins are parallel. The list leaves out further states, from −6.4 up."]}}